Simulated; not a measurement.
{"property": "nucleation of a metal on a surface: a small cluster, flat against heaped", "metal": "Pt", "atoms": 6, "substrate": "Cu(100)", "series": ["Pt clusters on Cu(100), by the number of atoms", "Clusters of 6 atoms on Cu(100), by the metal", "Clusters of 6 Pt atoms, by the substrate"], "slab": "The slab was cut from the bulk crystal, and its lowest 32 atoms are held. Its cell has 80 atoms.", "method": "Plane-wave PAW DFT, with a dipole correction, a 3×3 k-mesh and 0.15 eV of Gaussian smearing, from which the energies are extrapolated to none. r²SCAN+rVV10 (cutoff 570 eV) chose the structures. RPBE (420 eV) and PBEsol (420 eV) relaxed those again wherever they give a value, with no wider search. Each of these has its own lattice constant. In the DFT code each final energy had a search for lower electronic states with collinear spins, which doesn't try every magnetic order. There is no spin–orbit, zero-point or thermal term, and no vibrations were calculated. The free atom is in each method's lowest state, which needn't be the real atom's.", "search": "The learned potentials PET-MAD-S v1.6.0 and PET-OMat-S v1.0.0 (with D3) relaxed 200 random, grown and altered starts, and any that split or came within 4.3 Å of its periodic image was dropped. r²SCAN+rVV10 at 450 eV on a 2×2 k-mesh shifted off Γ began to relax 16 of their low structures, and went on with 5, of which 4 had the full settings. A potential also chose some of the relaxations' steps, but every structure here ends on DFT's own forces (at most 0.06 eV/Å, or 0.08 in the other relaxed methods).", "definitions": "A cluster is heaped if an atom sits on top of others, or stands over 1.2 Å above one and clearly further from the slab, so an upright one counts. Any other is called flat, and can be tilted, puckered or even three-dimensional. Either may be a saddle. One under which a bond of the slab has parted counts apart, as reacted. Reactions, alloying and defects weren't searched for. But for their difference, the energies are of the lower of flat and heaped, and a positive binding is a gain.", "known_errors": "This method missed our own marks against measurements. In r²SCAN+rVV10, dimers' binding on metals had a median error of 47% (0.09 eV; always guessing the measured median gives 34%), too strong in 6 of 14, with the right sign in 10 of 11 changes over 0.1 eV. Lone atoms' binding, nearly all on metals, had a median error of 26% (0.53 eV; always guessing the measured median gives 15%), too strong in 21 of 26, with the right sign in 48 of 62 changes over 0.1 eV. Whether the flat cluster of six is the lower gave the observed wetting in 50 of 59 pairs, and wrongly said 'wets' in 9 and 'does not wet' in 0, while guessing that metals alone are wetted gets 50. No nitride, silica or passivated face was among these. A search of twice the effort from another seed, on 25 random pairs of this sort, ended over 0.1 eV lower for 8 of 129 structures and as much higher for 1 (by at most 1.2 eV, or 11% of that one's binding against free atoms). It found 6 forms that the first hadn't, and missed 3. With a denser mesh (and a metal one layer thicker) or a wider sheet, the binding per atom of 12 clusters of four against free atoms moved by at most 0.09 eV (2%). Heaped less flat moved by at most 0.11 eV (10% of its mean size), but for one case whose new search missed the lowest heap, by 2.0 eV.", "doubts": ["Some of these results are doubtful; see the notes after them."], "energies_eV": {"heaped less flat, for the whole cluster (positive if flat is lower)": {"r²SCAN+rVV10": 1.2, "RPBE": 0.73, "PBEsol": 1.2}, "binding per atom, against lone adatoms": {"r²SCAN+rVV10": 0.37, "RPBE": 0.23, "PBEsol": 0.42}, "binding of the last atom, against a lone adatom": {"r²SCAN+rVV10": 0.34, "RPBE": 0.07, "PBEsol": 0.51}, "energy per atom over the bulk metal": {"r²SCAN+rVV10": 0.34, "RPBE": 0.21, "PBEsol": 0.4}, "binding per atom, against free atoms": {"r²SCAN+rVV10": 5.77, "RPBE": 4.61, "PBEsol": 6.01}, "binding against two clusters, of 4 and 2 atoms": {"r²SCAN+rVV10": 0.83, "RPBE": 0.5, "PBEsol": 0.95}, "binding against two clusters, of 3 and 3 atoms": {"r²SCAN+rVV10": 0.27, "RPBE": -0.02, "PBEsol": 0.41}}, "agreement_on_the_sign": {"heaped less flat, for the whole cluster (positive if flat is lower)": "all 3 methods agree", "binding per atom, against lone adatoms": "all 3 methods agree"}, "reacted_over_the_lowest_intact_in_r²SCAN+rVV10_eV": -0.58, "structures_in_r²SCAN+rVV10": {"surface_cell_ang": [[10.07, 0.0], [0.0, 10.07]], "flat": {"shape": "planar", "raised_atoms": 0, "distances_between_neighbours_ang": [2.58, 2.58, 2.58, 2.58, 2.61, 2.61, 2.67], "each_atom's_nearest_in_the_slab_ang": ["Cu 2.48, Cu 2.54, Cu 2.56, Cu 2.61", "Cu 2.48, Cu 2.54, Cu 2.56, Cu 2.61", "Cu 2.48, Cu 2.54, Cu 2.56, Cu 2.61", "Cu 2.51, Cu 2.51, Cu 2.60, Cu 2.60", "Cu 2.51, Cu 2.51, Cu 2.60, Cu 2.60", "Cu 2.48, Cu 2.54, Cu 2.56, Cu 2.61"], "heights_over_the_clean_slab's_highest_atom_but_H_ang": [1.82, 1.82, 1.82, 1.79, 1.79, 1.82], "largest_move_of_a_slab_atom_but_H_ang": 0.11, "bader_charge_e": -1.92, "atoms'_Hirshfeld_moments_muB": [0.0, 0.0, 0.0, 0.0, 0.0, 0.0], "moment_of_the_cell_muB": 0.0, "work_function_eV": 5.2, "binding_within_the_cluster_lifted_off_and_frozen_eV": 17.98, "binding_of_that_frozen_cluster_to_the_slab_eV": 16.66, "distance_to_its_periodic_image_ang": 4.9, "atoms_from_its_middle_ang": ["Pt -2.58 1.31 0.01", "Pt -2.58 -1.31 0.01", "Pt 2.58 -1.31 0.01", "Pt 0.00 -1.33 -0.02", "Pt 0.00 1.33 -0.02", "Pt 2.58 1.31 0.01"], "nearest_slab_atoms_ang": ["Cu 3.80 2.56 -1.74", "Cu -3.80 2.56 -1.74", "Cu 3.80 -2.56 -1.74", "Cu -3.80 -2.56 -1.74", "Cu -1.27 2.62 -1.76", "Cu 1.27 -2.62 -1.76", "Cu 1.27 2.62 -1.76", "Cu -1.27 -2.62 -1.76", "Cu 3.83 0.00 -1.77", "Cu -3.83 0.00 -1.77", "Cu -1.28 0.00 -1.84", "Cu 1.28 0.00 -1.84"]}, "heaped": {"shape": "three-dimensional", "raised_atoms": 1, "distances_between_neighbours_ang": [2.54, 2.54, 2.55, 2.56, 2.56, 2.64, 2.64], "each_atom's_nearest_in_the_slab_ang": ["Cu 2.46, Cu 2.52, Cu 2.52, Cu 2.60", "Cu 2.51, Cu 2.51, Cu 2.55, Cu 2.56", "Cu 2.45, Cu 2.45, Cu 2.53, Cu 2.54", "Cu 2.45, Cu 2.45, Cu 2.53, Cu 2.54", "Cu 2.51, Cu 2.51, Cu 2.55, Cu 2.56", "Cu 3.56"], "heights_over_the_clean_slab's_highest_atom_but_H_ang": [1.77, 1.78, 1.74, 1.74, 1.78, 3.56], "largest_move_of_a_slab_atom_but_H_ang": 0.13, "bader_charge_e": -1.84, "atoms'_Hirshfeld_moments_muB": [0.0, 0.0, 0.0, 0.0, 0.0, 0.0], "moment_of_the_cell_muB": 0.0, "work_function_eV": 4.91, "binding_within_the_cluster_lifted_off_and_frozen_eV": 16.47, "binding_of_that_frozen_cluster_to_the_slab_eV": 16.98, "distance_to_its_periodic_image_ang": 4.9, "atoms_from_its_middle_ang": ["Pt -1.53 -1.53 -0.29", "Pt 1.11 -1.48 -0.28", "Pt -1.50 3.65 -0.32", "Pt 3.65 -1.50 -0.32", "Pt -1.48 1.11 -0.28", "Pt -0.24 -0.24 1.50"], "nearest_slab_atoms_ang": ["Cu -2.80 4.84 -2.03", "Cu 4.84 -2.80 -2.03", "Cu 4.81 -0.18 -2.03", "Cu -0.18 4.81 -2.03", "Cu -2.78 -2.78 -2.01", "Cu -0.15 2.33 -2.02", "Cu 2.33 -0.15 -2.02", "Cu 2.32 -2.85 -2.00", "Cu -2.85 2.32 -2.00", "Cu -2.83 -0.22 -2.00", "Cu -0.22 -2.83 -2.00", "Cu -0.19 -0.19 -2.06"]}, "reacted": {"shape": "three-dimensional", "distances_between_neighbours_ang": [2.57, 2.59, 2.6, 2.61, 2.62, 2.63, 2.64], "each_atom's_nearest_in_the_slab_ang": ["Cu 2.47, Cu 2.53, Cu 2.55, Cu 2.62", "Cu 2.44, Cu 2.48, Cu 2.52, Cu 2.57", "Cu 2.47, Cu 2.55, Cu 2.56, Cu 2.56, Cu 2.58, Cu 2.67", "Cu 2.58, Cu 2.60, Cu 2.64", "Cu 2.49, Cu 2.53, Cu 2.55, Cu 2.61", "Cu 2.46, Cu 2.51, Cu 2.55, Cu 2.58"], "heights_over_the_clean_slab's_highest_atom_but_H_ang": [1.81, 1.84, 0.17, 1.89, 1.83, 1.79], "slab_bonds_parted": {"Cu–Cu": 25}, "largest_move_of_a_slab_atom_but_H_ang": 2.59, "bader_charge_e": -2.24, "atoms'_Hirshfeld_moments_muB": [0.0, 0.0, 0.0, 0.0, 0.0, 0.0], "moment_of_the_cell_muB": 0.0, "work_function_eV": 5.2, "distance_to_its_periodic_image_ang": 4.9, "atoms_from_its_middle_ang": ["Pt -1.94 0.29 0.26", "Pt 0.52 2.79 0.29", "Pt 2.09 1.47 -1.38", "Pt 0.65 0.17 0.33", "Pt 0.65 -2.40 0.28", "Pt -1.96 -2.33 0.23"], "nearest_slab_atoms_ang": ["Cu 0.64 5.23 0.23", "Cu -3.17 -3.59 -1.50", "Cu -3.12 1.53 -1.52", "Cu 4.55 1.48 -1.54", "Cu -0.68 4.01 -1.50", "Cu 1.98 -3.59 -1.47", "Cu -3.23 -1.02 -1.49", "Cu -0.63 1.51 -1.56", "Cu -0.64 -3.63 -1.52", "Cu 2.00 -1.10 -1.46", "Cu 3.20 0.20 -3.30", "Cu 1.96 4.03 -1.45", "Cu 3.21 2.75 -3.30", "Cu -0.62 -1.05 -1.57", "Cu 0.69 2.74 -3.28", "Cu 0.69 0.21 -3.28"]}}, "lone_adatom": {"binding_against_the_free_atom_eV": {"r²SCAN+rVV10": 5.41, "RPBE": 4.39, "PBEsol": 5.59}, "in_r²SCAN+rVV10": {"each_atom's_nearest_in_the_slab_ang": ["Cu 2.44, Cu 2.44, Cu 2.44, Cu 2.44"], "heights_over_the_clean_slab's_highest_atom_but_H_ang": [1.64], "largest_move_of_a_slab_atom_but_H_ang": 0.09, "bader_charge_e": -0.56, "atoms'_Hirshfeld_moments_muB": [0.0], "moment_of_the_cell_muB": 0.0, "work_function_eV": 4.65}}, "free_atom's_unpaired_electrons": {"r²SCAN+rVV10": 2.0, "RPBE": 2.0, "PBEsol": 2.0}, "bulk_metal_cohesive_energy_eV": {"r²SCAN+rVV10": 6.11, "RPBE": 4.83, "PBEsol": 6.41}, "clean_slab_in_r²SCAN+rVV10": {"work_function_eV": 4.6}, "other_runs": "Those of the lone adatom, the clean slab and the other references are in this pair's record of two atoms, and each smaller cluster's in its own.", "notes_on_the_results": {"doubts": ["With 4, 5 and 6 Pt a learned potential gave a lower structure that came too near its periodic image, such as an endless chain, so a larger cell may hold a lower and longer shape.", "With 6 Pt a reacted structure lies lower in r²SCAN+rVV10, so the intact ones that the energies use are only metastable.", "The program questioned the state or energy of the free atom in PBEsol (fractionally_occupied_shell)."]}, "run_times": ["search for a cluster's structures on the learned potential PET-MAD-S v1.6.0 (86 atoms): 621 s on 8 vCPUs (AMD EPYC).", "search for a cluster's structures on the learned potential PET-OMat-S v1.0.0 (86 atoms): 276 s on 8 vCPUs (Intel Xeon).", "r²SCAN+rVV10 points of a first look at a cluster (first steps chosen on PET-MAD-S v1.6.0, corrected to them), in the DFT code, 8 runs (86 atoms): 126 to 246 s each on 8 vCPUs (AMD EPYC, AMD EPYC 9755, Intel Xeon).", "r²SCAN+rVV10 points of a first look at a cluster (first steps chosen on PET-OMat-S v1.0.0, corrected to them), in the DFT code, 8 runs (86 atoms): 91 to 368 s each on 8 vCPUs (AMD EPYC, Intel Xeon).", "r²SCAN+rVV10 points that relax a cluster (first steps chosen on PET-OMat-S v1.0.0, corrected to them), in the DFT code (86 atoms): 759 s on 8 vCPUs (AMD EPYC 9755).", "r²SCAN+rVV10 points that relax a cluster, with the search for lower states (first steps chosen on PET-MAD-S v1.6.0, corrected to them), in the DFT code, 3 runs (86 atoms): 887 to 1,609 s each on 16 vCPUs (AMD EPYC, Intel Xeon, Intel Xeon 6975P-C).", "r²SCAN+rVV10 points that relax a cluster, with the search for lower states (first steps chosen on PET-OMat-S v1.0.0, corrected to them), in the DFT code (86 atoms): 1,101 s on 16 vCPUs (Intel Xeon).", "RPBE points that relax a cluster, with the search for lower states (first steps chosen on PET-MAD-S v1.6.0, corrected to them), in the DFT code, 2 runs (86 atoms): 647 to 1,033 s each on 16 vCPUs (Intel Xeon, Intel Xeon 6975P-C).", "PBEsol points that relax a cluster, with the search for lower states (first steps chosen on PET-MAD-S v1.6.0, corrected to them), in the DFT code, 2 runs (86 atoms): 613 to 808 s each on 16 vCPUs (Intel Xeon, Intel Xeon 6975P-C).", "r²SCAN+rVV10 single points of a cluster lifted off its slab, with the search for lower states, in the DFT code, 2 runs (6 atoms): 809 to 1,039 s each on 8 vCPUs (AMD EPYC 9755)."]}